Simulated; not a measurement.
{"material": "amorphous Si₇₈Al₂₂ oxide", "family": "silicate, aluminate and oxynitride glasses", "design": {"Al": 22, "Mg": 0, "Sr": 0, "La": 0, "Y": 0, "Sc": 0, "Ta": 0, "Ti": 0, "nitrogen": 0}, "nominal_atomic_percent": {"Si": 26.99, "Al": 7.61, "O": 65.4}, "method": "One small cell of this glass, which a learned potential quenched from the melt. r²SCAN in the DFT code relaxed the atoms without spin, in a cell whose volume the potential had set, and HSE06 was run on the result. A gap lies between a cell's highest filled and lowest empty levels at Γ, so tail and defect states count. The formation energy is from the elements' crystals and O₂ and N₂ molecules, with no correction. The quench is many orders of magnitude faster than any real melt's, and the glass has no hydrogen or pores, so a deposited film may be denser or lighter. This composition may crystallise or unmix when it is really melted.", "check_against_measurements": "None of these values has been checked against measurements.", "atoms_in_the_cell": {"Al": 6, "O": 51, "Si": 21}, "shows_crystalline_order": false, "formation_energy_ev_per_atom": -2.903, "r2scan_gap_ev": 5.245, "hse06_gap_ev": 6.345, "relaxation": {"converged": true, "steps": 5, "energy_change_ev": -0.074, "largest_force_left_ev_per_angstrom": 0.03}, "structure_from_the_learned_potential": {"cubic_cell_side_angstrom": 10.477, "positions_angstrom": {"Al": [[6.451, 10.223, 10.195], [10.413, 7.291, 4.711], [3.64, 0.52, 2.902], [8.65, 3.473, 0.68], [7.956, 6.261, 1.881], [0.482, 0.212, 3.546]], "O": [[9.206, 3.731, 9.551], [0.241, 8.866, 3.798], [1.092, 0.495, 7.931], [0.063, 6.709, 2.951], [6.535, 0.344, 6.175], [7.844, 5.396, 3.357], [6.54, 1.951, 4.1], [3.419, 10.306, 1.317], [6.965, 3.148, 1.075], [5.412, 4.537, 3.539], [0.912, 3.509, 5.505], [5.403, 6.052, 9.288], [2.951, 5.159, 9.412], [4.841, 0.019, 4.017], [2.104, 0.62, 3.535], [9.385, 2.088, 1.386], [7.498, 2.555, 7.077], [1.62, 7.362, 9.826], [5.664, 8.678, 10.211], [8.874, 3.632, 5.076], [6.538, 6.579, 1.045], [6.323, 7.141, 4.327], [0.848, 6.232, 5.684], [9.27, 5.138, 1.294], [6.845, 0.495, 8.719], [4.632, 2.341, 2.423], [9.022, 0.363, 7.347], [4.363, 2.866, 5.242], [8.374, 7.931, 2.624], [5.219, 1.168, 0.198], [8.56, 4.95, 7.354], [0.625, 4.646, 7.845], [10.109, 1.544, 4.188], [3.004, 2.1, 7.277], [3.857, 6.887, 0.71], [10.214, 8.785, 8.609], [2.562, 1.751, 9.957], [7.734, 10.423, 0.851], [1.54, 5.464, 1.199], [10.042, 10.127, 2.007], [2.893, 4.706, 6.452], [8.786, 7.68, 5.178], [6.653, 4.775, 5.715], [4.677, 3.721, 0.054], [7.307, 9.7, 4.055], [4.82, 3.867, 7.866], [9.687, 6.338, 9.241], [0.246, 4.005, 3.113], [9.91, 0.472, 9.921], [10.032, 7.97, 0.742], [3.565, 10.385, 8.912]], "Si": [[10.138, 10.4, 8.435], [3.796, 3.385, 6.682], [9.648, 4.873, 8.537], [6.286, 0.381, 4.589], [7.63, 8.136, 4.172], [7.906, 3.919, 6.32], [6.539, 5.494, 4.265], [5.467, 2.675, 0.947], [3.635, 0.577, 10.417], [2.49, 1.101, 8.408], [4.503, 4.699, 9.229], [0.234, 5.267, 2.138], [9.969, 8.416, 2.304], [7.479, 0.951, 7.345], [2.504, 6.213, 0.086], [5.263, 2.96, 3.902], [5.385, 7.125, 0.081], [1.276, 4.828, 6.369], [0.035, 7.628, 9.693], [9.192, 0.594, 0.89], [10.256, 3.108, 4.429]]}}, "structure_relaxed_by_dft": {"cubic_cell_side_angstrom": 10.477, "positions_angstrom": {"Al": [[6.447, 10.236, 10.192], [10.414, 7.264, 4.702], [3.629, 0.5, 2.913], [8.655, 3.454, 0.659], [7.957, 6.25, 1.88], [0.482, 0.229, 3.532]], "O": [[9.182, 3.722, 9.523], [0.258, 8.859, 3.787], [1.074, 0.496, 7.934], [0.034, 6.703, 2.938], [6.521, 0.35, 6.192], [7.854, 5.394, 3.359], [6.552, 1.97, 4.121], [3.369, 10.325, 1.314], [6.984, 3.104, 1.09], [5.429, 4.552, 3.529], [0.916, 3.47, 5.52], [5.4, 6.055, 9.276], [2.958, 5.134, 9.433], [4.859, 0.02, 4.006], [2.104, 0.642, 3.577], [9.426, 2.09, 1.366], [7.525, 2.569, 7.077], [1.636, 7.346, 9.792], [5.676, 8.679, 10.219], [8.885, 3.652, 5.073], [6.533, 6.552, 1.043], [6.329, 7.154, 4.31], [0.846, 6.195, 5.656], [9.267, 5.121, 1.286], [6.857, 0.546, 8.742], [4.641, 2.345, 2.446], [9.011, 0.35, 7.338], [4.39, 2.884, 5.257], [8.367, 7.944, 2.605], [5.196, 1.172, 0.206], [8.562, 4.994, 7.338], [0.612, 4.653, 7.84], [10.077, 1.545, 4.172], [3.01, 2.064, 7.259], [3.855, 6.896, 0.694], [10.23, 8.771, 8.586], [2.543, 1.762, 9.943], [7.696, 10.47, 0.883], [1.526, 5.472, 1.187], [10.03, 10.133, 2.009], [2.883, 4.689, 6.481], [8.794, 7.665, 5.169], [6.656, 4.778, 5.703], [4.718, 3.751, 0.08], [7.333, 9.714, 4.081], [4.803, 3.834, 7.894], [9.679, 6.33, 9.274], [0.26, 4.015, 3.124], [9.86, 0.443, 9.915], [10.08, 7.988, 0.737], [3.541, 10.373, 8.926]], "Si": [[10.122, 10.387, 8.428], [3.79, 3.369, 6.696], [9.637, 4.884, 8.531], [6.297, 0.395, 4.597], [7.637, 8.141, 4.173], [7.913, 3.94, 6.319], [6.552, 5.508, 4.261], [5.474, 2.666, 0.962], [3.607, 0.588, 10.418], [2.481, 1.091, 8.409], [4.511, 4.695, 9.24], [0.228, 5.263, 2.131], [9.974, 8.42, 2.3], [7.48, 0.963, 7.35], [2.508, 6.211, 0.076], [5.283, 2.981, 3.912], [5.388, 7.122, 0.069], [1.271, 4.807, 6.365], [0.052, 7.623, 9.678], [9.175, 0.596, 0.89], [10.258, 3.104, 4.433]]}}, "run_times": ["a learned potential's quench at 7 K/ps in LAMMPS, 4 melts to a run, 4 runs (399 to 401 atoms): 3,013 to 4,747 s each on 4 vCPUs (AMD EPYC).", "a learned potential's quench of 6 small cells in LAMMPS (81 atoms): 221 s on 4 vCPUs (AMD EPYC).", "r²SCAN relaxation, 6 runs (78 to 81 atoms): 23 to 43 s each on 16 vCPUs (AMD EPYC).", "r²SCAN single point, 6 runs (78 to 81 atoms): 6 to 9 s each on 16 vCPUs (AMD EPYC).", "HSE06 single point, 6 runs (78 to 81 atoms): 12 to 26 s each on 16 vCPUs (AMD EPYC)."]}